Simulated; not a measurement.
{"material": "TiRh", "structure_type": "space group Pm-3m", "space_group": "Pm-3m (221)", "method": "Plane-wave PAW DFT, on a perfect, fully ordered crystal. r²SCAN, PBEsol and RPBE each relaxed it at 0 K within its space group, and searched its primitive cell for a lower electronic or magnetic state. Each keeps its own lattice. The main method is r²SCAN, whose lattice and moments any further method takes, with no such search. Spin–orbit coupling is left out unless it's named. The values are thermal means at 295 K over the interpolated bands' Fermi surface, of both spins. ρλ is the resistivity times the mean free path if every state has the same path, and at equal specularity and reflection a lower one usually means that walls and grain boundaries cost less. Its mean is that of the mean conductivity. The ballistic conductance is per area of the named plane. Sheets are counted in the double-zone scheme where the space group sticks bands together. A separate HSE06 run did search for a lower state, and the doubts give its result. These values have no lab check of their own.", "conventional_cell_by_method": {"r²SCAN": {"a_A": 3.0909}, "PBEsol": {"a_A": 3.0711}, "RPBE": {"a_A": 3.1323}}, "primitive_cell_in_r²SCAN": {"vectors_A": [[3.0909, 0.0, 0.0], [0.0, 3.0909, 0.0], [0.0, 0.0, 3.0909]], "fractional_sites": [["Ti", 0.0, 0.0, 0.0], ["Rh", 0.5, 0.5, 0.5]]}, "doubts": ["Some of these results are doubtful; see the notes after them."], "by_method": {"r²SCAN": {"rho_lambda_1e-16_ohm_m2": 5.36, "ballistic_conductance_1e15_S_m2": {"(001)": 1.38, "(110)": 1.4, "(111)": 1.42, "mean over all planes": 1.4}, "area_of_both_spins_per_A2": 57.0, "mean_speed_1e5_m_s": 4.23, "states_per_eV_and_atom": 1.36}, "PBEsol": {"rho_lambda_1e-16_ohm_m2": 5.25, "ballistic_conductance_1e15_S_m2": {"(001)": 1.42, "(110)": 1.43, "(111)": 1.44, "mean over all planes": 1.43}, "area_of_both_spins_per_A2": 58.2, "mean_speed_1e5_m_s": 4.14, "states_per_eV_and_atom": 1.39}, "RPBE": {"rho_lambda_1e-16_ohm_m2": 5.51, "ballistic_conductance_1e15_S_m2": {"(001)": 1.34, "(110)": 1.36, "(111)": 1.38, "mean over all planes": 1.36}, "area_of_both_spins_per_A2": 55.5, "mean_speed_1e5_m_s": 3.92, "states_per_eV_and_atom": 1.48}, "r²SCAN with spin–orbit coupling": {"rho_lambda_1e-16_ohm_m2": 5.5, "ballistic_conductance_1e15_S_m2": {"(001)": 1.35, "(110)": 1.36, "(111)": 1.38, "mean over all planes": 1.36}, "area_of_both_spins_per_A2": 55.6, "mean_speed_1e5_m_s": 4.16, "states_per_eV_and_atom": 1.35}, "LAK": {"rho_lambda_1e-16_ohm_m2": 5.42, "ballistic_conductance_1e15_S_m2": {"(001)": 1.36, "(110)": 1.38, "(111)": 1.4, "mean over all planes": 1.38}, "area_of_both_spins_per_A2": 56.4, "mean_speed_1e5_m_s": 4.25, "states_per_eV_and_atom": 1.36}, "TASK": {"rho_lambda_1e-16_ohm_m2": 5.36, "ballistic_conductance_1e15_S_m2": {"(001)": 1.37, "(110)": 1.4, "(111)": 1.42, "mean over all planes": 1.4}, "area_of_both_spins_per_A2": 57.0, "mean_speed_1e5_m_s": 4.51, "states_per_eV_and_atom": 1.26}, "HSE06": {"rho_lambda_1e-16_ohm_m2": 5.61, "ballistic_conductance_1e15_S_m2": {"(001)": 1.31, "(110)": 1.34, "(111)": 1.36, "mean over all planes": 1.34}, "area_of_both_spins_per_A2": 54.5, "mean_speed_1e5_m_s": 4.98, "states_per_eV_and_atom": 1.1}}, "mean_rho_lambda": {"range_across_methods_as_percent_of_their_mean": 6.6, "over_copper's_in_the_same_functional": {"r²SCAN": 0.816, "PBEsol": 0.805, "RPBE": 0.796, "r²SCAN with spin–orbit coupling": 0.835, "LAK": 0.823, "TASK": 0.816, "HSE06": 0.852}}, "sheets_in_r²SCAN_at_0_K_with_at_least_1_percent_of_the_area": [{"copies": 1, "form": "open", "percent_of_the_area": 76.0, "mean_speed_1e5_m_s": 4.61}, {"copies": 1, "form": "closed, around electrons", "percent_of_the_area": 13.0, "mean_speed_1e5_m_s": 2.77}, {"copies": 12, "form": "closed, around electrons", "percent_of_the_area": 11.0, "mean_speed_1e5_m_s": 3.18}], "percent_of_the_projected_states_within_0.1_eV_of_the_Fermi_level_in_r²SCAN": {"Ti s": 2, "Ti p": 1, "Ti d": 56, "Rh s": 3, "Rh p": 2, "Rh d": 36}, "notes_on_the_results": {"doubts": ["In r²SCAN, PBEsol, RPBE and r²SCAN with spin–orbit coupling the program warned that its phonons hadn't converged with their meshes.", "Its lattice has imaginary harmonic phonons at 295 K in r²SCAN, PBEsol, RPBE and r²SCAN with spin–orbit coupling, of up to 12i meV. Whether the real crystal keeps this structure wasn't calculated.", "In HSE06 the program warned of a possible lower state, with a gap or unpaired spins, though true metals can get that warning too. A search of the primitive cell found one 25 meV an atom lower, with moments of up to 0.53 µB. All other HSE06 values here are of the higher state. In HSE06 the lower one's mean ρλ is 8.56e-16 Ω m², or 1.53 times the higher one's. Hybrids tend to overstate metals' magnetism, and no finer mesh was tried, so the real crystal may have no such state."]}, "run_times": ["r²SCAN relaxation of the crystal, with a search for lower electronic states, in the DFT code (2 atoms): 46 s on 32 vCPUs (Intel Xeon).", "PBEsol relaxation of the crystal, with a search for lower electronic states, in the DFT code (2 atoms): 16 s on 32 vCPUs (Intel Xeon).", "RPBE relaxation of the crystal, with a search for lower electronic states, in the DFT code (2 atoms): 17 s on 32 vCPUs (Intel Xeon).", "r²SCAN Fermi surface, in the DFT code (2 atoms): 7 s on 16 vCPUs (AMD EPYC).", "PBEsol Fermi surface, in the DFT code (2 atoms): 10 s on 16 vCPUs (Intel Xeon).", "RPBE Fermi surface, in the DFT code (2 atoms): 13 s on 16 vCPUs (Intel Xeon).", "r²SCAN with spin–orbit coupling Fermi surface, in the DFT code (2 atoms): 17 s on 16 vCPUs (Intel Xeon).", "LAK Fermi surface, in the DFT code (2 atoms): 6 s on 16 vCPUs (AMD EPYC).", "TASK Fermi surface, in the DFT code (2 atoms): 11 s on 16 vCPUs (AMD EPYC).", "HSE06 Fermi surface, in the DFT code (2 atoms): 25 s on 16 vCPUs (Intel Xeon).", "HSE06 Fermi surface after a search for lower electronic states, in the DFT code (2 atoms): 136 s on 16 vCPUs (Intel Xeon)."]}